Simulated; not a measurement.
{"formula": "HfNi4Zn8", "space_group": "I4/mmm", "property": "Bader charges", "method": {"name": "r²SCAN, with Bader's analysis of the density", "program": "our DFT code", "known_error": "In our tests on over 100 crystals, our DFT code's and VASP's mean charges of an element differed by 0.01 e in the median, and by about 0.3 e at most, in perchlorates, where our DFT code's match a calculation with all the electrons."}, "notes": ["Sites are numbered by element in the order of the structure's list, and are given only where an element's atoms differ by 0.05 e or more.", "A Bader charge is not an oxidation state: in a salt it's usually smaller, and in an alloy it also counts how the atoms share the space.", "Our own script averages the atoms' charges, and gives any maximum of the density on a bond between two like atoms of a non-metal or metalloid to those atoms.", "Electrons between the atoms, as in an electride, count as an atom's unless the density has a maximum there.", "The values leave out spin–orbit coupling."], "values": {"mean_charges_e": {"Hf": 1.63, "Ni": -0.43, "Zn": 0.01}, "charges_of_unlike_sites_e": {"Zn1": 0.05, "Zn2": -0.02}, "mean_basin_volumes_Å3": {"Hf": 15.0, "Ni": 12.8, "Zn": 13.2}}, "structure": {"cell": {"a": 8.326, "c": 4.95}, "sites": [["Hf", "2a", 0, 0, 0], ["Ni", "8f", 0.25, 0.25, 0.25], ["Zn", "8i", 0.3401, 0, 0], ["Zn", "8j", 0.2828, 0.5, 0]], "relaxed_in": "r²SCAN", "starting_structure": "a guess, made by putting other elements into a known structure and scaling its cell"}, "ground_state": {"method": "r²SCAN", "program": "our DFT code", "energy_above_hull_meV_per_atom": 26, "magnetic_order": "none"}, "run_times": {"this_property": ["Our DFT code, r²SCAN single point with Bader charges (13 atoms, 500 k-points): 42 s on 4 vCPUs (AMD EPYC)."]}}